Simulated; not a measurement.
{"formula": "MgTi2In2", "space_group": "P4/mbm", "property": "plasma frequency and Fermi velocity", "method": {"name": "r²SCAN", "program": "The DFT code and BoltzTraP2 26.3.1", "known_error": "In our tests on 28 metals, its plasma frequencies missed the measured ones by 13% in the median and were mostly too high, most of all in the magnets Fe and FeSn, at 1.7 and 2.6 times the measured."}, "notes": ["BoltzTraP2 interpolated the bands from 343 irreducible k-points. The sums over the Fermi surface are at 300 K, without spin–orbit coupling. The plasma frequency is Drude's, unscreened. All electrons are taken to have one mean free path λ, which isn't calculated. Correlations that make electrons heavier are left out.", "These are the figures of the magnetic order that is given, and can change much with that order.", "The remaining notes are on the crystal's structure and ground state.", "r²SCAN can give a metal moments that are too large, or that the real one lacks, and can choose the wrong order."], "caution": "The crystal's structure or ground state is in some doubt; see the notes after the results.", "structure": {"cell": {"a": 7.701, "c": 3.509}, "sites": [["Mg", "2a", 0, 0, 0], ["Ti", "4h", 0.1674, 0.6674, 0.5], ["In", "4g", 0.3664, 0.8664, 0]], "relaxed_in": "r²SCAN", "starting_structure": "a guess, made by putting other elements into a structure that a learned potential had relaxed, and scaling its cell"}, "values": {"plasma_frequency_eV": 1.51, "rms_fermi_velocity_1e5_m_per_s": 1.84, "resistivity_times_mean_free_path_1e-16_ohm_m2": 44.6, "lowest_plasma_frequency_eV": 1.49, "highest_plasma_frequency_eV": 1.54, "resistivity_times_mean_free_path_along_best_axis_1e-16_ohm_m2": 42.5, "resistivity_times_mean_free_path_along_worst_axis_1e-16_ohm_m2": 45.7}, "ground_state": {"method": "r²SCAN", "program": "dft", "energy_above_hull_meV_per_atom": 167, "magnetic_order": "antiferromagnetic"}, "notes_on_the_results": {"notes": ["The plasma frequency is 1.49 eV in the ab plane and 1.54 along c, with a root mean square of 1.51. On their own k-mesh, these sums have 0.53 states per eV and atom at the Fermi level.", "The resistivity times λ is 45.7 × 10⁻¹⁶ Ω m² in the ab plane and 42.5 along c, with a harmonic mean of 44.6.", "The remaining notes are on the crystal's structure and ground state.", "The crystal's relaxation moved far from the starting structure."]}, "run_times": {"this_property": ["r²SCAN single point with band energies, 7 runs (20 atoms, 250 k-points, spin-polarised): from 22 s (bands at 30 k-points) to 98 s (bands at 320 k-points) on 16 vCPUs (AMD EPYC), summing to 7.8 min.", "BoltzTraP2, band interpolation and Boltzmann transport, 4 runs (20 atoms, 26 bands): from 3 s (30 irreducible k-points) to 5 s (343 irreducible k-points) on 4 vCPUs (AMD EPYC), summing to 15 s.", "Together these used 2.1 vCPU-hours."]}}